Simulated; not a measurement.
{"title": "Ordered monolayers of R–SH (R = butyl) on bare Rh(111)", "method": "Plane-wave PAW DFT in VASP 6.6.1, at 0 K with no vibrations. rev-vdW-DF2 relaxed the structures, and r²SCAN+rVV10, optB88-vdW and BEEF-vdW are single points on those. The three vdW-DFs use VASP's recommended PAW datasets at 500 eV, and r²SCAN+rVV10 harder ones at 600 eV. The single points have real-space projectors, a dipole correction and on a metal a finer mesh of k-points than the relaxations. Smearing is Gaussian, of 0.15 eV on a metal and otherwise 0.03, and energies are extrapolated to none. At each density, rigid molecules with extended chains were packed from random starts, the learned potential PET-MAD-S with D3 relaxed and varied the best of those, and DFT relaxed the lowest few. The free molecule is the lowest of up to four conformers, with its chain extended.", "known_errors": "This kind of calculation missed our marks against measured monolayers, each of which was compared at its measured density, or else at the one with the lowest energy per molecule. For 33 layers the change of work function was off by 0.5 to 0.6 eV (69 to 87%, by the functional), mostly too negative, which is about as poor as guessing one value. Only 8 of those were measured from a clean face, and there rev-vdW-DF2 was off by 0.4 eV (56%). The tilts of 22 were off by 23° (109%), mostly too large. The thicknesses of 13 were off by 18%, and the densities of 18 by 19%, both mostly too small. The energies are unchecked. A second, harder search of 55 random layers found a packing over 0.1 eV lower for 3 of them, by up to 0.3 eV (16%). It moved their changes of work function, which depend strongly on the packing, by about 0.14 eV (12%) on average, and by up to 1.6 eV. Finer k-points moved 16 layers' energies by at most 0.02 eV (0.3% on average). The layer is a perfect crystal with at most three molecules in its cell, on a flat face. So small a cell can space the heads unevenly, which overstates a layer's crowding. A real layer has disordered chains, domains and pinholes, and may rebuild the face, as thiolates do on Cu, Ag and Au by binding adatoms. The search started from the stated form of the head, with acidic protons free to move, so another form may be lower. No barrier to forming the layer, or to its falling apart, was calculated. The energies leave out the entropy that a gas loses on binding, and any solvent, so they don't by themselves say which density forms. ", "face": {"name": "bare Rh(111)", "made": "The slab was cut from the bulk crystal, with 4 atomic layers. The lowest 2 are held at the bulk's places. It keeps the lattice constants of r²SCAN+rVV10, and was relaxed again in each layer's own cell.", "caveat": "In r²SCAN+rVV10 this slab is slightly lower with weak magnetic moments, which are probably an artefact of the functional."}, "molecule": {"formula": "C₄H₁₀S", "smiles": "SCCCC", "R": "butyl"}, "equation": "R–SH → RS* + ½ H₂", "notation": "* marks what is on the face, and a negative energy is downhill from the clean face and the gas. A tilt is from the face's normal, and the thickness runs from the clean face's highest atom to each molecule's highest, both other than H, and is averaged over the cell's molecules. The change of work function is that of the vacuum level over the face, against that under the slab.", "layers": [{"molecules_per_nm²": 5.36, "area_per_molecule_Å²": 18.6, "molecules_in_the_cell": 1, "k_points": "10×10", "energy_of_the_equation_per_molecule_eV": {"rev-vdW-DF2": -2.1, "r²SCAN+rVV10": -2.26, "optB88-vdW": -2.17, "BEEF-vdW": -1.67}, "energy_per_area_in_rev-vdW-DF2_eV_per_nm²": -11.2, "change_of_work_function_eV": {"rev-vdW-DF2": -1.98, "r²SCAN+rVV10": -1.92, "optB88-vdW": -1.93, "BEEF-vdW": -1.77}, "work_function_of_the_clean_slab_eV": {"rev-vdW-DF2": 5.46, "r²SCAN+rVV10": 5.25, "optB88-vdW": 5.46, "BEEF-vdW": 5.36}, "tilt_of_each_tail_degrees": [2], "thickness_Å": 7.1, "gauche_bonds_within_the_cell's_tails": 0, "each_molecule's_bonds_to_the_face_Å": ["S–Rh 2.29, S–Rh 2.29, S–Rh 2.79"], "packings_relaxed_with_the_potential": 49, "DFT's_other_packings_above_it_eV_per_molecule": [0.01, 0.02]}, {"molecules_per_nm²": 4.6, "area_per_molecule_Å²": 21.7, "molecules_in_the_cell": 2, "k_points": "5×9", "energy_of_the_equation_per_molecule_eV": {"rev-vdW-DF2": -2.2, "r²SCAN+rVV10": -2.38, "optB88-vdW": -2.27, "BEEF-vdW": -1.7}, "energy_per_area_in_rev-vdW-DF2_eV_per_nm²": -10.1, "change_of_work_function_eV": {"rev-vdW-DF2": -1.74, "r²SCAN+rVV10": -1.67, "optB88-vdW": -1.7, "BEEF-vdW": -1.54}, "work_function_of_the_clean_slab_eV": {"rev-vdW-DF2": 5.46, "r²SCAN+rVV10": 5.25, "optB88-vdW": 5.47, "BEEF-vdW": 5.36}, "tilt_of_each_tail_degrees": [37, 36], "thickness_Å": 6.1, "gauche_bonds_within_the_cell's_tails": 0, "each_molecule's_bonds_to_the_face_Å": ["S–Rh 2.29, S–Rh 2.30", "S–Rh 2.29, S–Rh 2.29, S–Rh 2.75"], "packings_relaxed_with_the_potential": 76, "DFT's_other_packings_above_it_eV_per_molecule": [0.14]}, {"molecules_per_nm²": 4.02, "area_per_molecule_Å²": 24.9, "molecules_in_the_cell": 1, "k_points": "9×9", "energy_of_the_equation_per_molecule_eV": {"rev-vdW-DF2": -2.25, "r²SCAN+rVV10": -2.44, "optB88-vdW": -2.32, "BEEF-vdW": -1.73}, "energy_per_area_in_rev-vdW-DF2_eV_per_nm²": -9.0, "change_of_work_function_eV": {"rev-vdW-DF2": -1.62, "r²SCAN+rVV10": -1.57, "optB88-vdW": -1.59, "BEEF-vdW": -1.44}, "work_function_of_the_clean_slab_eV": {"rev-vdW-DF2": 5.46, "r²SCAN+rVV10": 5.24, "optB88-vdW": 5.46, "BEEF-vdW": 5.35}, "tilt_of_each_tail_degrees": [51], "thickness_Å": 5.4, "gauche_bonds_within_the_cell's_tails": 0, "each_molecule's_bonds_to_the_face_Å": ["S–Rh 2.28, S–Rh 2.29, S–Rh 2.89"], "packings_relaxed_with_the_potential": 55, "DFT's_other_packings_above_it_eV_per_molecule": [0.01, 0.02]}], "between_the_densities": {"molecules_per_nm²_with_the_lowest_energy_per_molecule": {"rev-vdW-DF2": 4.02, "r²SCAN+rVV10": 4.02, "optB88-vdW": 4.02, "BEEF-vdW": 4.02}, "one_density_is_within_0.05_eV_of_the_lowest_in_every_method": true, "energy_of_each_added_molecule_eV": {"from 4.02 to 4.60 per nm²": {"rev-vdW-DF2": -1.9, "r²SCAN+rVV10": -1.9, "optB88-vdW": -1.9, "BEEF-vdW": -1.5}, "from 4.60 to 5.36 per nm²": {"rev-vdW-DF2": -1.5, "r²SCAN+rVV10": -1.5, "optB88-vdW": -1.6, "BEEF-vdW": -1.5}}, "note": "An added molecule's energy is a small difference between two layers, which magnifies their errors several times."}, "structure_of_one_layer": {"molecules_per_nm²": 4.6, "cell_Å": [[-6.696, -6.959, 0.0], [4.018, -2.32, 0.0], [0.0, 0.0, 30.0]], "atoms_Å": ["Rh 2.68 -3.09 1.00 held", "Rh 0.00 -1.55 3.19 held", "Rh 1.33 -2.32 5.36", "Rh 2.66 -3.06 7.52", "Rh 0.00 -3.09 1.00 held", "Rh 1.34 -3.87 3.19 held", "Rh -1.35 -2.33 5.35", "Rh -0.00 -3.07 7.61", "Rh -2.68 -7.73 1.00 held", "Rh -5.36 -6.19 3.19 held", "Rh -4.01 -6.96 5.37", "Rh -2.68 -7.75 7.62", "Rh 1.34 -0.77 1.00 held", "Rh 2.68 -1.55 3.19 held", "Rh -0.00 -0.00 5.35", "Rh 1.35 -0.80 7.50", "Rh -1.34 -5.41 1.00 held", "Rh 0.00 -6.19 3.19 held", "Rh -2.68 -4.64 5.38", "Rh -1.35 -5.41 7.50", "Rh -4.02 -5.41 1.00 held", "Rh -2.68 -6.19 3.19 held", "Rh -1.34 -6.96 5.35", "Rh -4.02 -5.41 7.62", "Rh -2.68 -3.09 1.00 held", "Rh -1.34 -3.87 3.19 held", "Rh 0.00 -4.64 5.38", "Rh -2.68 -3.09 7.62", "S -1.34 -7.69 9.48", "C -1.23 -9.24 10.48", "C -2.34 -9.30 11.52", "C -2.13 -10.46 12.50", "C -3.23 -10.54 13.55", "H -0.22 -9.20 10.95", "H -1.24 -10.14 9.82", "H -2.38 -8.35 12.09", "H -3.31 -9.41 11.00", "H -2.09 -11.41 11.93", "H -1.15 -10.36 12.99", "H -3.24 -9.63 14.18", "H -3.10 -11.41 14.22", "H -4.23 -10.63 13.08", "S -1.34 -2.71 9.44", "C -1.20 -4.13 10.62", "C -2.35 -4.18 11.61", "C -2.08 -5.23 12.70", "C -3.23 -5.38 13.69", "H -0.22 -3.98 11.12", "H -1.13 -5.06 10.03", "H -2.49 -3.18 12.08", "H -3.28 -4.41 11.07", "H -1.88 -6.20 12.20", "H -1.15 -4.97 13.23", "H -3.40 -4.44 14.24", "H -3.01 -6.16 14.44", "H -4.17 -5.64 13.19"]}, "run_times": ["rev-vdW-DF2 relaxation of a molecule in VASP, with the learned potential PET-MAD-S choosing the steps, 2 runs (15 atoms): 190 to 277 s each on 32 vCPUs (AMD EPYC).", "single points of a molecule in VASP, in rev-vdW-DF2, optB88-vdW, BEEF-vdW (15 atoms): 207 s on 32 vCPUs (Intel Xeon).", "single points of a molecule in VASP, in r²SCAN+rVV10 (15 atoms): 176 s on 32 vCPUs (Intel Xeon).", "rev-vdW-DF2 relaxation of a molecule in VASP, with the learned potential PET-MAD-S choosing the steps (2 atoms): 160 s on 8 vCPUs (AMD EPYC).", "single points of a molecule in VASP, in rev-vdW-DF2, optB88-vdW, BEEF-vdW (2 atoms): 206 s on 8 vCPUs (AMD EPYC).", "single points of a molecule in VASP, in r²SCAN+rVV10 (2 atoms): 183 s on 8 vCPUs (AMD EPYC).", "search over packings with the learned potential PET-MAD-S and D3, 2 runs (26 to 30 atoms): 106 to 162 s each on 16 vCPUs (AMD EPYC).", "rev-vdW-DF2 relaxation in VASP, with the learned potential PET-MAD-S choosing the steps, 14 runs (12 to 30 atoms): 706 to 1,962 s each on 16 vCPUs (AMD EPYC, Intel Xeon).", "single points in VASP, in rev-vdW-DF2, optB88-vdW, BEEF-vdW, 7 runs (12 to 30 atoms): 1,774 to 3,956 s each on 16 vCPUs (AMD EPYC, Intel Xeon).", "single points in VASP, in r²SCAN+rVV10, 6 runs (12 to 56 atoms): 1,572 to 6,835 s each on 32 vCPUs (AMD EPYC).", "single points in VASP, in rev-vdW-DF2, with spin, 2 runs (26 to 30 atoms): 770 to 783 s each on 16 vCPUs (AMD EPYC).", "search over packings with the learned potential PET-MAD-S and D3 (56 atoms): 235 s on 32 vCPUs (AMD EPYC).", "rev-vdW-DF2 relaxation in VASP, with the learned potential PET-MAD-S choosing the steps, 3 runs (56 atoms): 1,477 to 1,750 s each on 32 vCPUs (AMD EPYC, Intel Xeon).", "single points in VASP, in rev-vdW-DF2, optB88-vdW, BEEF-vdW (56 atoms): 4,917 s on 32 vCPUs (AMD EPYC).", "single points in VASP, in rev-vdW-DF2, with spin (56 atoms): 1,470 s on 32 vCPUs (AMD EPYC)."]}